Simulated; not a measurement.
{"formula": "Na3GdCl6", "space_group": "R3", "property": "magnetic ground state among collinear orders", "method": {"name": "r²SCAN+rVV10", "program": "dft", "known_error": "On compounds whose moments are Gd's in our tests, it told rightly whether a magnet has a net moment or is an antiferromagnet in 74 of 88, and gave a net moment to 14 of the 68 antiferromagnets. Its competing phases and elements may have used any of our builds. Put on one zero, their energies agreed within 0.13 meV per atom in nine of ten, but about one magnetic run in fifty ended in another state."}, "notes": ["The moments are spins alone, and a site's is that within a sphere whose radius is about 0.4 of its atom's shortest bond.", "The gap of a halide in r²SCAN+rVV10 is typically 25 to 35% too narrow, by our tests."], "caution": "Some of these results are doubtful; see the notes after them.", "values": {"magnetic_order": "ferromagnetic", "kind_of_order_is_decided_in_this_method": false, "net_moment_μB_per_formula_unit": 7.0, "magnetisation_T": 0.32, "site_moments_μB": {"Gd": 6.95}}, "structure": {"cell": {"a": 6.912, "c": 18.623}, "sites": [["Na", "3a", 0, 0, 0], ["Na", "3a", 0, 0, 0.199], ["Na", "3a", 0, 0, 0.4947], ["Gd", "3a", 0, 0, 0.6926], ["Cl", "9b", 0.0314, 0.3454, 0.7657], ["Cl", "9b", 0.0336, 0.6683, 0.2676]], "relaxed_in": "r²SCAN+rVV10", "starting_structure": "a guess, made by putting other elements into another crystal's structure, and relaxing or resizing it with learned potentials"}, "ground_state": {"method": "r²SCAN+rVV10", "program": "dft", "energy_above_hull_meV_per_atom": 15}, "notes_on_the_results": {"notes": ["The lowest orders that were compared lie within 1 meV per magnetic atom of each other, so in this method the crystal would order only below about 10 K, if at all, unless other pairs of spins couple more strongly.", "The magnetic order is undecided, since the lowest states are too close to rank with confidence. One of them has opposed spins and no net moment, and the values are for another.", "This is the lowest state found from four collinear starts. With the full k-points, and relaxed only where that promised a gain, the best other state, in which the share of Gd–Gd pairs that are opposed is 2/3 at 6.91 Å and 1/3 at 7.38 Å, lies within 0.1 meV per Gd of it."]}}